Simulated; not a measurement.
{"material": "R-3m Bi₂Te₂S(0001) on P-3m1 Ge₂Sb₂Te₅(0001)", "family": "junctions of semiconductors and insulators", "design": {"substrate": "Ge2Sb2Te5", "film": "Bi2Te2S", "fit": 1}, "method": "One abrupt interface between two stoichiometric slabs in vacuum, at 0 K, with the film strained to the substrate. Indices are on the axes of each space group's standard setting. Each crystal was relaxed beforehand in r²SCAN+rVV10 in VASP. The learned potential PET-MAD ranked its faces and endings, and with D3 chose the arrangement, and but for magnetic metals and some other magnets set the film's thinning and inner displacements and each slab's far face, which DFT holds as they are. r²SCAN+rVV10 in our DFT code (PAW, 480 eV, dipole correction) relaxed up to 6 Å on each side of the interface, and the same atoms of each slab alone, for up to three pairs of endings. The values are those of the pair with the highest work of separation less the cost of its two cuts, which is the potential's less what the bare slabs gain in DFT. Band edges are those of the unstrained bulk crystals in HSE06, plus any spin–orbit shift, lined up by the atoms' potentials in each slab's middle, and followed to the interface along any field there. The spin–orbit shifts of Ge₂Sb₂Te₅ and Bi₂Te₂S are HSE06's own, on that build. They're how far the whole zone's edges move, against the mean potential, when the coupling is turned on.", "check_against_measurements": {"summary": "The valence offsets were compared with published measurements on 103 pairs, whatever face was measured, and the conduction offsets on 40, many of them derived from measured gaps. They were 0.91 and 0.93 eV off (root mean square). Half of the valence offsets were within 0.38 eV, but 19 missed by over 1 eV, and the worst by 3.9 eV. Sorted afterwards, those with a face that is said to be made neutral by a partly filled plane, or with a warning of a field, did no better than predicting no change, and those with a gap of over 6 eV were about 1.2 eV off. The work and the dipole are unchecked. About a fifth of the library was added after this comparison: most of its magnets, ordered alloys and semimetals, every crystal of over 24 atoms, and those with Pr, Nd or a noble gas.", "properties": {"valence offset": {"bar": "missed, with a mean error in a change of 0.92 eV, against a bar of 0.35 and 1.76 for predicting no change", "least_change_taken_as_resolved": "0.95 eV"}, "conduction offset": {"bar": "missed, with a mean error in a change of 0.70 eV, against a bar of 0.35 and 1.42 for predicting no change", "least_change_taken_as_resolved": "0.95 eV"}}}, "known_limit": "Our DFT code often warns that a k-mesh, which is shifted off Γ, lacks the crystal's symmetry. For 107 bulk crystals with that warning, the HSE06 gaps were within 0.1 eV of VASP's. Its effect on the slabs is untested.", "warnings": ["Ge₂Sb₂Te₅ is a small ordered cell, which stands for a crystal whose mixed atoms are usually disordered. Its gap and band edges may differ from a random one's by a few tenths of an eV.", "Nothing tests how far the two crystals would react in time, or whether this interface could be grown. Other faces, endings or oxygen contents can give very different values."], "caution": "Some of these results are doubtful; see the notes after them.", "substrate": {"formula": "Ge2Sb2Te5", "space_group": "P-3m1", "lattice_lengths_A": [4.243, 4.243, 17.33], "face": "(0001)", "cells_in_the_ending": 1, "outer_planes_before_relaxing": "Te, Sb at 1.7 Å", "on_the_relaxed_bare_face": "each element's outermost atom lies at a depth of 0.0 Å for Te, 1.7 Å for Sb and 5.4 Å for Ge", "hse06_gap_eV": 0.3, "r2scan_rvv10_gap_without_spin_orbit_coupling_eV": 0.37, "spin_orbit_coupling_included": true, "bare_ionisation_energy_eV": 4.67, "bare_electron_affinity_eV": 4.36}, "film": {"formula": "Bi2Te2S", "space_group": "R-3m", "lattice_lengths_A": [4.259, 4.259, 30.581], "face": "(0001)", "cells_in_the_ending": 1, "outer_planes_before_relaxing": "Te, Bi at 1.8 Å", "on_the_relaxed_bare_face": "each element's outermost atom lies at a depth of 0.0 Å for Te, 1.8 Å for Bi and 3.5 Å for S", "note": "The lattice lengths are the unstrained crystal's, and the bare levels the strained film's.", "hse06_gap_eV": 0.14, "r2scan_rvv10_gap_without_spin_orbit_coupling_eV": 0.61, "spin_orbit_coupling_included": true, "bare_ionisation_energy_eV": 5.32, "bare_electron_affinity_eV": 5.18}, "fit": "1 cell of Bi₂Te₂S(0001) on 1 of Ge₂Sb₂Te₅(0001), with [11-20] along [11-20], in 15.6 Å² and 33 atoms; the film is strained by −0.4% and −0.4% in the plane and +0.0% along its normal", "values": {"valence_offset_eV": null, "conduction_offset_eV": null, "work_of_separation_J_per_m2": 0.32, "shortest_distance_across_A": 3.91, "interface_dipole_eV": null, "alignment": null}, "standard_errors": {}, "definitions": {"valence_offset_eV": "The film's valence edge less the substrate's.", "conduction_offset_eV": "The film's conduction edge less the substrate's.", "work_of_separation_J_per_m2": "The energy to part the interface into two relaxed slabs, with the film still strained.", "shortest_distance_across_A": "The shortest distance between an atom of the substrate and one of the film.", "interface_dipole_eV": "How far joining raises the film's levels against the substrate's, from where a common vacuum level puts them."}, "search": ["the learned potential PET-MAD, with D3's dispersion, relaxed 32 placings, and has a work of separation of 0.32 J/m² for this one", "Ge₂Sb₂Te₅ ends, before relaxing and in one cell of its face, in Te, Sb at 1.7 Å", "Bi₂Te₂S ends, before relaxing and in one cell of its face, in Te, Bi at 1.8 Å"], "other_endings": [], "bonding": "shortest distance across 3.91 Å (Te–Te, the film's atom first); contacts within 1.17 times their covalent radii and 0.7 Å of both atoms' shortest: none", "structure": {"cell_A": [[4.243, 0.0, 0.0], [-2.122, 3.675, 0.0], [0.0, 0.0, 76.8]], "symbols": "Te Sb Te Ge Te Ge Te Sb Te Te Sb Te Ge Te Ge Te Sb Te Te Bi S Bi Te Te Bi S Bi Te Te Bi S Bi Te", "substrate_atoms": 18, "positions_from_the_learned_potential_A": [[2.12, 1.23, 7.37], [0.01, 0.0, 9.08], [0.0, 2.45, 11.1], [2.12, 1.22, 12.76], [0.0, 0.0, 14.47], [0.0, 2.45, 16.19], [2.12, 1.22, 17.85], [0.0, 0.0, 19.88], [0.0, 2.45, 21.58], [2.12, 1.22, 24.69], [0.0, 0.0, 26.4], [0.0, 2.45, 28.43], [2.12, 1.22, 30.09], [0.0, 0.0, 31.8], [0.0, 2.45, 33.52], [2.12, 1.23, 35.19], [4.24, 0.0, 37.2], [-0.0, 2.46, 38.91], [0.01, 2.49, 69.43], [0.0, 0.04, 67.65], [2.13, 1.27, 65.9], [-0.0, 2.49, 64.17], [-0.0, 0.04, 62.38], [2.12, 1.26, 59.22], [-0.0, 2.49, 57.44], [-0.0, 0.04, 55.71], [2.12, 1.26, 53.97], [-0.0, 2.49, 52.19], [-0.0, 0.04, 49.03], [2.12, 1.26, 47.25], [0.0, 2.49, 45.51], [-0.0, 0.04, 43.77], [2.12, 1.26, 41.99]], "relaxed_positions_A": [[2.12, 1.23, 7.37], [0.01, 0.0, 9.08], [0.0, 2.45, 11.1], [2.12, 1.22, 12.76], [0.0, 0.0, 14.47], [0.0, 2.45, 16.19], [2.12, 1.22, 17.85], [0.0, 0.0, 19.88], [0.0, 2.45, 21.58], [2.12, 1.22, 24.69], [0.0, 0.0, 26.4], [0.0, 2.45, 28.43], [2.12, 1.22, 30.09], [0.0, 0.0, 31.8], [0.0, 2.45, 33.52], [2.14, 1.22, 35.2], [4.23, 0.01, 37.21], [0.02, 2.45, 38.92], [0.01, 2.48, 69.43], [0.01, 0.03, 67.65], [2.13, 1.26, 65.9], [0.01, 2.48, 64.17], [0.01, 0.03, 62.39], [2.13, 1.25, 59.23], [0.01, 2.48, 57.44], [0.01, 0.03, 55.71], [2.13, 1.25, 53.98], [0.01, 2.48, 52.19], [0.01, 0.03, 49.03], [2.13, 1.25, 47.25], [0.01, 2.48, 45.51], [0.0, 0.03, 43.78], [2.12, 1.26, 41.99]], "largest_force_eV_per_A": 0.023}, "notes_on_the_results": {"warnings": ["Spin–orbit coupling may close or invert Ge₂Sb₂Te₅'s gap, so its edges may be out by a few tenths of an eV.", "Spin–orbit coupling may close or invert Bi₂Te₂S's gap, so its edges may be out by a few tenths of an eV.", "The comparison with measurements had no search of the whole zone, and took every spin–orbit shift from r²SCAN, so it doesn't test how the edges of Ge₂Sb₂Te₅ and Bi₂Te₂S are found here."], "why_null": "Values of valence_offset_eV, conduction_offset_eV, interface_dipole_eV and alignment that aren't known to be sound are left out."}, "run_times": ["structure search with the learned potential PET-MAD and D3 (33 atoms): 86 s on 16 vCPUs (AMD EPYC).", "r²SCAN+rVV10 potentials and edges of a bulk crystal in our DFT code, 2 runs (5 to 9 atoms): 9 to 14 s each on 16 vCPUs (AMD EPYC).", "HSE06 band edges of a bulk crystal in our DFT code, 2 runs (5 to 9 atoms): 16 to 17 s each on 16 vCPUs (AMD EPYC).", "r²SCAN+rVV10 relaxation of a slab in our DFT code, 3 runs (15 to 33 atoms): 15 to 54 s each on 16 vCPUs (AMD EPYC, Intel Xeon).", "r²SCAN+rVV10 single point of a slab in our DFT code, 3 runs (15 to 33 atoms): 11 to 33 s each on 16 vCPUs (AMD EPYC).", "HSE06 band edges of Ge₂Sb₂Te₅, at listed points and over the zone, in our DFT code (9 atoms): 21 s on 16 vCPUs (Intel Xeon).", "HSE06 band edges of Ge₂Sb₂Te₅ over the zone, without and with spin–orbit coupling, each started from r²SCAN, in our DFT code (9 atoms): 351 s on 16 vCPUs (Intel Xeon).", "HSE06 band edges of Bi₂Te₂S, at listed points and over the zone, in our DFT code (5 atoms): 21 s on 16 vCPUs (Intel Xeon).", "HSE06 band edges of Bi₂Te₂S over the zone, without and with spin–orbit coupling, each started from r²SCAN, in our DFT code (5 atoms): 418 s on 16 vCPUs (Intel Xeon)."]}